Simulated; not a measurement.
{"material": "Cmce P(010) on F-43m GaAs(110)", "family": "junctions of semiconductors and insulators", "design": {"substrate": "GaAs", "film": "P", "fit": 1}, "method": "One abrupt interface between two stoichiometric slabs in vacuum, at 0 K, with the film strained to the substrate. Indices are on the axes of each space group's standard setting. Each crystal was relaxed beforehand in r²SCAN+rVV10 in VASP. The learned potential PET-MAD ranked its faces and endings, and with D3 chose the arrangement, and but for magnetic metals and some other magnets set the film's thinning and inner displacements and each slab's far face, which DFT holds as they are. r²SCAN+rVV10 in our DFT code (PAW, 480 eV, dipole correction) relaxed up to 6 Å on each side of the interface, and the same atoms of each slab alone, for up to three pairs of endings. The values are those of the pair with the highest work of separation less the cost of its two cuts, which is the potential's less what the bare slabs gain in DFT. Band edges are those of the unstrained bulk crystals in HSE06, plus any spin–orbit shift from r²SCAN in VASP, lined up by the atoms' potentials in each slab's middle, and followed to the interface along any field there.", "check_against_measurements": {"summary": "The valence offsets were compared with published measurements on 103 pairs, whatever face was measured, and the conduction offsets on 40, many of them derived from measured gaps. They were 0.91 and 0.93 eV off (root mean square). Half of the valence offsets were within 0.38 eV, but 19 missed by over 1 eV, and the worst by 3.9 eV. Sorted afterwards, those with a face that is said to be made neutral by a partly filled plane, or with a warning of a field, did no better than predicting no change, and those with a gap of over 6 eV were about 1.2 eV off. The work and the dipole are unchecked. About a fifth of the library was added after this comparison: most of its magnets, ordered alloys and semimetals, every crystal of over 24 atoms, and those with Pr, Nd or a noble gas.", "properties": {"valence offset": {"bar": "missed, with a mean error in a change of 0.92 eV, against a bar of 0.35 and 1.76 for predicting no change", "least_change_taken_as_resolved": "0.95 eV"}, "conduction offset": {"bar": "missed, with a mean error in a change of 0.70 eV, against a bar of 0.35 and 1.42 for predicting no change", "least_change_taken_as_resolved": "0.95 eV"}}}, "known_limit": "Our DFT code often warns that a k-mesh, which is shifted off Γ, lacks the crystal's symmetry. For 107 bulk crystals with that warning, the HSE06 gaps were within 0.1 eV of VASP's. Its effect on the slabs is untested.", "warnings": ["Nothing tests how far the two crystals would react in time, or whether this interface could be grown. Other faces, endings or oxygen contents can give very different values."], "caution": "Some of these results are doubtful; see the notes after them.", "substrate": {"formula": "GaAs", "space_group": "F-43m", "lattice_lengths_A": [5.65, 5.65, 5.65], "face": "(110)", "cells_in_the_ending": 1, "outer_planes_before_relaxing": "GaAs, GaAs at 2.0 Å", "on_the_relaxed_bare_face": "each element's outermost atom lies at a depth of 0.0 Å for As and 0.7 Å for Ga", "hse06_gap_eV": 1.31, "r2scan_rvv10_gap_without_spin_orbit_coupling_eV": 1.02, "spin_orbit_coupling_included": true, "bare_ionisation_energy_eV": 5.17, "bare_electron_affinity_eV": 3.86}, "film": {"formula": "P", "space_group": "Cmce", "lattice_lengths_A": [3.287, 10.659, 4.484], "face": "(010)", "cells_in_the_ending": 1, "outer_planes_before_relaxing": "P₂, P₂ at 2.1 Å", "note": "The lattice lengths are the unstrained crystal's, and the bare levels the strained film's.", "hse06_gap_eV": 0.39, "r2scan_rvv10_gap_without_spin_orbit_coupling_eV": 0.01, "spin_orbit_coupling_included": false, "bare_ionisation_energy_eV": 4.69, "bare_electron_affinity_eV": 4.3}, "fit": "3 cells of P(010) on 2 of GaAs(110), with [10-1] along [001], in 45.1 Å² and 108 atoms; the film is strained by +2.9% and −0.8% in the plane and +0.2% along its normal", "values": {"valence_offset_eV": 0.57, "conduction_offset_eV": -0.35, "work_of_separation_J_per_m2": 0.27, "shortest_distance_across_A": 3.43, "interface_dipole_eV": 0.09, "alignment": "straddling (type I), with the lower conduction edge in P and the higher valence edge in P"}, "standard_errors": {}, "definitions": {"valence_offset_eV": "The film's valence edge less the substrate's.", "conduction_offset_eV": "The film's conduction edge less the substrate's.", "work_of_separation_J_per_m2": "The energy to part the interface into two relaxed slabs, with the film still strained.", "shortest_distance_across_A": "The shortest distance between an atom of the substrate and one of the film.", "interface_dipole_eV": "How far joining raises the film's levels against the substrate's, from where a common vacuum level puts them."}, "search": ["the learned potential PET-MAD, with D3's dispersion, relaxed 32 placings, and has a work of separation of 0.24 J/m² for this one", "GaAs ends, before relaxing and in one cell of its face, in GaAs, GaAs at 2.0 Å", "P ends, before relaxing and in one cell of its face, in P₂, P₂ at 2.1 Å"], "other_endings": [], "bonding": "shortest distance across 3.43 Å (P–As, the film's atom first); contacts within 1.17 times their covalent radii and 0.7 Å of both atoms' shortest: none", "structure": {"cell_A": [[0.0, 5.65, 0.0], [-7.99, 0.0, 0.0], [0.0, 0.0, 64.0]], "symbols": "Ga As Ga As Ga As Ga As Ga As Ga As Ga As Ga As Ga As Ga As Ga As Ga As Ga As Ga As Ga As Ga As Ga As Ga As Ga As Ga As Ga As Ga As Ga As Ga As P P P P P P P P P P P P P P P P P P P P P P P P P P P P P P P P P P P P P P P P P P P P P P P P P P P P P P P P P P P P", "substrate_atoms": 48, "positions_from_the_learned_potential_A": [[-2.0, 2.42, 8.13], [-4.0, 1.23, 7.46], [-4.0, 0.01, 9.61], [-2.0, 4.25, 9.71], [-2.0, 2.81, 11.71], [-4.0, 1.39, 11.68], [-3.99, 0.0, 13.69], [-2.0, 4.24, 13.69], [-2.0, 2.82, 15.69], [-3.99, 1.41, 15.69], [-3.99, 0.0, 17.68], [-2.0, 4.24, 17.68], [-2.0, 2.82, 19.68], [-3.99, 1.41, 19.68], [-3.99, 0.0, 21.68], [-2.0, 4.24, 21.68], [-2.0, 2.82, 23.68], [-3.99, 1.41, 23.68], [-3.99, 5.64, 25.66], [-1.99, 4.22, 25.68], [-2.0, 2.86, 27.74], [-3.99, 1.42, 27.66], [-3.98, 5.27, 29.26], [-2.0, 4.04, 29.91], [-6.0, 2.42, 8.13], [-0.01, 1.23, 7.46], [-0.0, 0.01, 9.61], [-6.0, 4.25, 9.71], [-5.99, 2.81, 11.71], [-0.0, 1.39, 11.68], [-7.99, 0.0, 13.69], [-5.99, 4.24, 13.69], [-5.99, 2.82, 15.69], [0.0, 1.41, 15.69], [0.0, 0.0, 17.68], [-5.99, 4.24, 17.68], [-5.99, 2.82, 19.68], [-7.99, 1.41, 19.68], [-7.99, 0.0, 21.68], [-5.99, 4.24, 21.68], [-5.99, 2.82, 23.68], [0.0, 1.41, 23.68], [-7.99, 5.64, 25.66], [-5.99, 4.22, 25.69], [-5.99, 2.83, 27.74], [-0.0, 1.42, 27.67], [-0.01, 5.26, 29.27], [-5.98, 4.07, 29.88], [-2.05, 4.59, 56.54], [-1.56, 2.45, 56.54], [-1.57, 5.27, 54.47], [-7.38, 5.53, 54.46], [-0.73, 3.63, 51.23], [-2.91, 3.36, 51.22], [-0.25, 4.3, 49.13], [-0.73, 0.8, 49.12], [-2.06, 4.57, 45.89], [-1.58, 2.42, 45.88], [-1.58, 5.25, 43.79], [-7.39, 5.51, 43.78], [-0.73, 3.63, 40.54], [-2.91, 3.36, 40.53], [-0.25, 4.3, 38.45], [-0.73, 0.8, 38.44], [-2.05, 4.61, 35.27], [-1.56, 2.46, 35.23], [-1.58, 5.29, 33.19], [-7.39, 5.54, 33.11], [-4.72, 0.82, 56.54], [-4.23, 4.33, 56.54], [-4.23, 1.51, 54.47], [-2.05, 1.76, 54.46], [-3.39, 5.51, 51.23], [-5.57, 5.25, 51.22], [-2.91, 0.54, 49.13], [-3.39, 2.68, 49.12], [-4.72, 0.8, 45.89], [-4.24, 4.3, 45.88], [-4.24, 1.48, 43.79], [-2.06, 1.74, 43.78], [-3.39, 5.51, 40.54], [-5.57, 5.25, 40.53], [-2.91, 0.54, 38.45], [-3.39, 2.68, 38.44], [-4.71, 0.84, 35.17], [-4.23, 4.35, 35.22], [-4.21, 1.53, 33.08], [-2.02, 1.79, 33.14], [-7.38, 2.7, 56.54], [-6.89, 0.57, 56.54], [-6.89, 3.39, 54.47], [-4.71, 3.65, 54.46], [-6.05, 1.74, 51.23], [-0.25, 1.48, 51.22], [-5.57, 2.42, 49.13], [-6.05, 4.57, 49.12], [-7.39, 2.69, 45.89], [-6.9, 0.54, 45.88], [-6.91, 3.36, 43.79], [-4.72, 3.63, 43.78], [-6.05, 1.74, 40.54], [-0.25, 1.48, 40.53], [-5.57, 2.42, 38.45], [-6.05, 4.57, 38.44], [-7.37, 2.73, 35.22], [-6.89, 0.59, 35.18], [-6.89, 3.4, 33.14], [-4.7, 3.68, 33.13]], "relaxed_positions_A": [[-2.0, 2.42, 8.13], [-4.0, 1.23, 7.46], [-4.0, 0.01, 9.61], [-2.0, 4.25, 9.71], [-2.0, 2.81, 11.71], [-4.0, 1.39, 11.68], [-3.99, 0.0, 13.69], [-2.0, 4.24, 13.69], [-2.0, 2.82, 15.69], [-3.99, 1.41, 15.69], [-3.99, 0.0, 17.68], [-2.0, 4.24, 17.68], [-2.0, 2.82, 19.68], [-3.99, 1.41, 19.68], [-3.99, 0.0, 21.68], [-2.0, 4.24, 21.68], [-2.0, 2.82, 23.68], [-3.99, 1.41, 23.68], [-3.99, 5.64, 25.66], [-1.99, 4.22, 25.69], [-2.0, 2.86, 27.75], [-3.98, 1.43, 27.66], [-3.98, 5.27, 29.27], [-2.0, 4.06, 29.92], [-6.0, 2.42, 8.13], [-0.01, 1.23, 7.46], [-0.0, 0.01, 9.61], [-6.0, 4.25, 9.71], [-5.99, 2.81, 11.71], [-0.0, 1.39, 11.68], [-7.99, 0.0, 13.69], [-5.99, 4.24, 13.69], [-5.99, 2.82, 15.69], [0.0, 1.41, 15.69], [0.0, 0.0, 17.68], [-5.99, 4.24, 17.68], [-5.99, 2.82, 19.68], [-7.99, 1.41, 19.68], [-7.99, 0.0, 21.68], [-5.99, 4.24, 21.68], [-5.99, 2.82, 23.68], [0.0, 1.41, 23.68], [-7.99, 5.64, 25.66], [-5.99, 4.22, 25.69], [-5.99, 2.84, 27.74], [-0.0, 1.43, 27.67], [-0.0, 5.26, 29.26], [-5.98, 4.07, 29.88], [-2.06, 4.59, 56.59], [-1.58, 2.45, 56.58], [-1.58, 5.27, 54.51], [-7.39, 5.53, 54.51], [-0.74, 3.63, 51.27], [-2.92, 3.36, 51.26], [-0.26, 4.3, 49.18], [-0.74, 0.8, 49.17], [-2.07, 4.57, 45.93], [-1.59, 2.42, 45.92], [-1.59, 5.25, 43.83], [-7.4, 5.51, 43.83], [-0.74, 3.63, 40.59], [-2.92, 3.36, 40.58], [-0.26, 4.3, 38.49], [-0.74, 0.8, 38.48], [-2.05, 4.61, 35.26], [-1.57, 2.46, 35.23], [-1.58, 5.28, 33.16], [-7.39, 5.54, 33.1], [-4.73, 0.82, 56.59], [-4.24, 4.34, 56.58], [-4.24, 1.51, 54.51], [-2.06, 1.77, 54.51], [-3.4, 5.51, 51.27], [-5.58, 5.25, 51.26], [-2.92, 0.54, 49.18], [-3.4, 2.69, 49.17], [-4.73, 0.8, 45.93], [-4.25, 4.31, 45.92], [-4.25, 1.48, 43.83], [-2.07, 1.74, 43.83], [-3.4, 5.51, 40.59], [-5.58, 5.25, 40.58], [-2.92, 0.54, 38.49], [-3.4, 2.69, 38.48], [-4.7, 0.84, 35.17], [-4.24, 4.33, 35.22], [-4.21, 1.52, 33.07], [-2.03, 1.79, 33.11], [-7.39, 2.7, 56.59], [-6.9, 0.57, 56.58], [-6.91, 3.39, 54.51], [-4.72, 3.65, 54.51], [-6.07, 1.74, 51.27], [-0.26, 1.48, 51.26], [-5.59, 2.42, 49.18], [-6.07, 4.57, 49.17], [-7.4, 2.69, 45.93], [-6.92, 0.54, 45.92], [-6.92, 3.36, 43.83], [-4.73, 3.63, 43.83], [-6.07, 1.74, 40.59], [-0.26, 1.48, 40.58], [-5.59, 2.42, 38.49], [-6.07, 4.57, 38.48], [-7.37, 2.73, 35.23], [-6.89, 0.58, 35.19], [-6.9, 3.39, 33.12], [-4.7, 3.67, 33.11]], "largest_force_eV_per_A": 0.035}, "notes_on_the_results": {"warnings": ["r²SCAN all but closes P's gap, so its edges are less sure."]}, "run_times": ["structure search with the learned potential PET-MAD and D3 (108 atoms): 132 s on 16 vCPUs (Intel Xeon).", "r²SCAN+rVV10 potentials and edges of a bulk crystal in our DFT code, 2 runs (2 to 4 atoms): 6 to 9 s each on 16 vCPUs (AMD EPYC, Intel Xeon).", "HSE06 band edges of a bulk crystal in our DFT code, 2 runs (2 to 4 atoms): 7 to 11 s each on 16 vCPUs (AMD EPYC, Intel Xeon).", "r²SCAN+rVV10 relaxation of a slab in our DFT code, 3 runs (48 to 108 atoms): 34 to 135 s each on 16 vCPUs (AMD EPYC).", "r²SCAN+rVV10 single point of a slab in our DFT code, 3 runs (48 to 108 atoms): 27 to 121 s each on 16 vCPUs (AMD EPYC)."]}